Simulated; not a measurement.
{"material": "F-43m CdSe(111)A on R-3m Bi₂Te₂S(0001)", "family": "junctions of semiconductors and insulators", "design": {"substrate": "Bi2Te2S", "film": "CdSe F-43m", "fit": 1}, "method": "One abrupt interface between two stoichiometric slabs in vacuum, at 0 K, with the film strained to the substrate. Indices are on the axes of each space group's standard setting. Each crystal was relaxed beforehand in r²SCAN+rVV10 in VASP. The learned potential PET-MAD ranked its faces and endings, and with D3 chose the arrangement, and but for magnetic metals and some other magnets set the film's thinning and inner displacements and each slab's far face, which DFT holds as they are. r²SCAN+rVV10 in our DFT code (PAW, 480 eV, dipole correction) relaxed up to 6 Å on each side of the interface, and the same atoms of each slab alone, for up to three pairs of endings. The values are those of the pair with the highest work of separation less the cost of its two cuts, which is the potential's less what the bare slabs gain in DFT. Band edges are those of the unstrained bulk crystals in HSE06, plus any spin–orbit shift, lined up by the atoms' potentials in each slab's middle, and followed to the interface along any field there. The spin–orbit shifts of Bi₂Te₂S are HSE06's own, on that build. They're how far the whole zone's edges move, against the mean potential, when the coupling is turned on. The spin–orbit shifts of CdSe are from r²SCAN in VASP.", "check_against_measurements": {"summary": "The valence offsets were compared with published measurements on 103 pairs, whatever face was measured, and the conduction offsets on 40, many of them derived from measured gaps. They were 0.91 and 0.93 eV off (root mean square). Half of the valence offsets were within 0.38 eV, but 19 missed by over 1 eV, and the worst by 3.9 eV. Sorted afterwards, those with a face that is said to be made neutral by a partly filled plane, or with a warning of a field, did no better than predicting no change, and those with a gap of over 6 eV were about 1.2 eV off. The work and the dipole are unchecked. About a fifth of the library was added after this comparison: most of its magnets, ordered alloys and semimetals, every crystal of over 24 atoms, and those with Pr, Nd or a noble gas.", "properties": {"valence offset": {"bar": "missed, with a mean error in a change of 0.92 eV, against a bar of 0.35 and 1.76 for predicting no change", "least_change_taken_as_resolved": "0.95 eV"}, "conduction offset": {"bar": "missed, with a mean error in a change of 0.70 eV, against a bar of 0.35 and 1.42 for predicting no change", "least_change_taken_as_resolved": "0.95 eV"}}}, "known_limit": "Our DFT code often warns that a k-mesh, which is shifted off Γ, lacks the crystal's symmetry. For 107 bulk crystals with that warning, the HSE06 gaps were within 0.1 eV of VASP's. Its effect on the slabs is untested.", "warnings": ["Nothing tests how far the two crystals would react in time, or whether this interface could be grown. Other faces, endings or oxygen contents can give very different values."], "caution": "Some of these results are doubtful; see the notes after them.", "substrate": {"formula": "Bi2Te2S", "space_group": "R-3m", "lattice_lengths_A": [4.259, 4.259, 30.581], "face": "(0001)", "cells_in_the_ending": 1, "outer_planes_before_relaxing": "Te, Bi at 1.8 Å", "on_the_relaxed_bare_face": "each element's outermost atom lies at a depth of 0.0 Å for Te, 1.8 Å for Bi and 3.5 Å for S", "hse06_gap_eV": 0.14, "r2scan_rvv10_gap_without_spin_orbit_coupling_eV": 0.61, "spin_orbit_coupling_included": true, "bare_ionisation_energy_eV": 5.34, "bare_electron_affinity_eV": 5.2}, "film": {"formula": "CdSe", "space_group": "F-43m", "lattice_lengths_A": [6.111, 6.111, 6.111], "face": "(111)A", "cells_in_the_ending": 4, "outer_planes_before_relaxing": "Cd₃, Se₄ at 0.9 Å", "on_the_relaxed_bare_face": "each element's outermost atom lies at a depth of 0.0 Å for Cd and 0.0 Å for Se", "note": "The lattice lengths are the unstrained crystal's, and the bare levels the strained film's.", "hse06_gap_eV": 1.39, "r2scan_rvv10_gap_without_spin_orbit_coupling_eV": 1.01, "spin_orbit_coupling_included": true, "bare_ionisation_energy_eV": 5.5, "bare_electron_affinity_eV": 4.11}, "fit": "4 cells of CdSe(111)A on 4 of Bi₂Te₂S(0001), with [1-10] along [1-210], in 62.8 Å² and 116 atoms; the film is strained by −1.4% and −1.4% in the plane and +1.3% along its normal", "values": {"valence_offset_eV": null, "conduction_offset_eV": null, "work_of_separation_J_per_m2": 0.35, "shortest_distance_across_A": 3.22, "interface_dipole_eV": null, "alignment": null}, "standard_errors": {}, "definitions": {"valence_offset_eV": "The film's valence edge less the substrate's.", "conduction_offset_eV": "The film's conduction edge less the substrate's.", "work_of_separation_J_per_m2": "The energy to part the interface into two relaxed slabs, with the film still strained.", "shortest_distance_across_A": "The shortest distance between an atom of the substrate and one of the film.", "interface_dipole_eV": "How far joining raises the film's levels against the substrate's, from where a common vacuum level puts them."}, "search": ["the learned potential PET-MAD, with D3's dispersion, relaxed 32 placings of 2 pairs of endings, and has a work of separation of 0.40 J/m² for this one", "Bi₂Te₂S ends, before relaxing and in one cell of its face, in Te, Bi at 1.8 Å", "CdSe(111)A is made neutral by a partly filled outer plane, and ends, before relaxing and in 4 cells of its face, in Cd₃, Se₄ at 0.9 Å"], "other_endings": null, "bonding": "shortest distance across 3.22 Å (Cd–Te, the film's atom first); contacts within 1.17 times their covalent radii and 0.7 Å of both atoms' shortest: Cd–Te 4.8 per nm² at 3.22 Å", "structure": {"cell_A": [[8.518, 0.0, 0.0], [-4.259, 7.377, 0.0], [0.0, 0.0, 67.2]], "symbols": "Te Bi S Bi Te Te Bi S Bi Te Te Bi S Bi Te Te Bi S Bi Te Te Bi S Bi Te Te Bi S Bi Te Te Bi S Bi Te Te Bi S Bi Te Te Bi S Bi Te Te Bi S Bi Te Te Bi S Bi Te Te Bi S Bi Te Cd Se Se Se Se Cd Cd Cd Cd Se Se Se Se Cd Cd Cd Cd Se Se Se Se Cd Cd Cd Cd Se Se Se Se Cd Cd Cd Cd Se Se Se Se Cd Cd Cd Cd Se Se Se Se Cd Cd Cd Cd Se Se Se Se Cd Cd Cd", "substrate_atoms": 60, "positions_from_the_learned_potential_A": [[2.14, 3.69, 6.96], [2.13, 1.24, 8.73], [0.0, 2.46, 10.47], [2.13, 3.69, 12.19], [2.13, 1.23, 13.97], [-0.0, 2.46, 17.15], [0.0, 0.0, 18.93], [2.13, 1.23, 20.66], [-0.0, 2.46, 22.39], [0.0, 0.0, 24.17], [2.13, 1.23, 27.34], [0.0, 2.46, 29.12], [4.26, 7.38, 30.85], [2.16, 1.25, 32.6], [-0.0, 2.46, 34.33], [4.27, 0.0, 6.96], [0.01, 4.92, 8.73], [-2.12, 6.15, 10.47], [-0.0, 7.38, 12.19], [0.0, 4.92, 13.97], [-2.13, 6.15, 17.15], [-2.13, 3.69, 18.93], [-0.0, 4.92, 20.66], [-2.13, 6.15, 22.39], [-2.13, 3.69, 24.17], [-0.0, 4.92, 27.34], [-2.13, 6.15, 29.12], [-2.13, 3.69, 30.86], [-0.01, 4.91, 32.56], [-2.13, 6.14, 34.33], [-2.12, 3.69, 6.96], [6.39, 1.24, 8.73], [4.26, 2.46, 10.47], [6.39, 3.69, 12.19], [6.39, 1.23, 13.97], [4.26, 2.46, 17.15], [4.26, 0.0, 18.93], [6.39, 1.23, 20.66], [4.26, 2.46, 22.39], [4.26, 0.0, 24.17], [6.39, 1.23, 27.34], [4.26, 2.46, 29.12], [0.0, 7.37, 30.86], [6.35, 1.24, 32.6], [4.26, 2.46, 34.43], [0.01, 0.0, 6.96], [4.26, 4.92, 8.73], [2.13, 6.15, 10.47], [4.26, 7.38, 12.19], [4.26, 4.92, 13.97], [2.13, 6.15, 17.15], [2.13, 3.69, 18.93], [4.26, 4.92, 20.66], [2.13, 6.15, 22.39], [2.13, 3.69, 24.17], [4.26, 4.92, 27.34], [2.13, 6.15, 29.12], [2.12, 3.69, 30.85], [4.25, 4.87, 32.6], [2.13, 6.14, 34.33], [0.07, 7.38, 60.24], [4.33, 4.92, 59.4], [0.08, 5.0, 59.19], [2.27, 1.18, 59.2], [6.38, 1.19, 59.2], [4.31, 2.66, 58.17], [0.07, 2.46, 58.42], [-2.22, 6.04, 58.17], [2.38, 6.06, 58.17], [4.32, 2.46, 55.55], [0.06, 2.46, 55.72], [-2.08, 6.14, 55.55], [2.19, 6.14, 55.55], [0.06, 7.38, 54.68], [-4.2, 7.38, 54.68], [-2.07, 3.69, 54.68], [2.19, 3.69, 54.68], [0.06, 7.38, 52.04], [-4.2, 7.38, 52.04], [-2.07, 3.69, 52.04], [2.19, 3.69, 52.04], [0.06, 4.92, 51.1], [4.32, 4.92, 51.1], [6.45, 1.23, 51.1], [2.19, 1.23, 51.1], [0.06, 4.92, 48.46], [4.32, 4.92, 48.46], [6.45, 1.23, 48.46], [2.19, 1.23, 48.46], [0.06, 2.46, 47.53], [4.32, 2.46, 47.53], [2.19, 6.15, 47.53], [-2.07, 6.15, 47.53], [0.06, 2.46, 44.89], [4.32, 2.46, 44.89], [2.19, 6.15, 44.89], [-2.07, 6.15, 44.89], [-4.2, 7.38, 43.96], [0.06, 7.38, 43.96], [2.19, 3.69, 43.96], [-2.07, 3.69, 43.96], [-4.21, 7.37, 41.29], [4.3, 0.01, 41.34], [2.18, 3.68, 41.34], [-2.09, 3.68, 41.34], [4.3, 4.89, 40.34], [0.05, 4.92, 40.45], [2.19, 1.24, 40.34], [6.42, 1.24, 40.35], [4.3, 4.63, 37.72], [0.04, 4.92, 37.8], [2.42, 1.38, 37.72], [6.16, 1.38, 37.73], [0.03, 2.28, 37.47], [-2.25, 6.24, 37.47], [2.33, 6.25, 37.47]], "relaxed_positions_A": [[2.14, 3.69, 6.96], [2.13, 1.24, 8.73], [0.0, 2.46, 10.47], [2.13, 3.69, 12.19], [2.13, 1.23, 13.97], [0.0, 2.46, 17.15], [0.0, 0.0, 18.93], [2.13, 1.23, 20.66], [0.0, 2.46, 22.39], [0.0, 0.0, 24.17], [2.13, 1.23, 27.34], [0.0, 2.46, 29.12], [4.25, 7.38, 30.83], [2.16, 1.25, 32.59], [-0.01, 2.46, 34.33], [4.27, 0.0, 6.96], [0.01, 4.92, 8.73], [-2.12, 6.15, 10.47], [0.0, 7.38, 12.19], [0.0, 4.92, 13.97], [-2.13, 6.15, 17.15], [-2.13, 3.69, 18.93], [0.0, 4.92, 20.66], [-2.13, 6.15, 22.39], [-2.13, 3.69, 24.17], [0.0, 4.92, 27.34], [-2.13, 6.15, 29.12], [-2.13, 3.69, 30.85], [-0.0, 4.92, 32.56], [-2.14, 6.15, 34.33], [-2.12, 3.69, 6.96], [6.39, 1.24, 8.73], [4.26, 2.46, 10.47], [6.39, 3.69, 12.19], [6.39, 1.23, 13.97], [4.26, 2.46, 17.15], [4.26, 0.0, 18.93], [6.39, 1.23, 20.66], [4.26, 2.46, 22.39], [4.26, 0.0, 24.17], [6.39, 1.23, 27.34], [4.26, 2.46, 29.12], [-0.01, 7.38, 30.86], [6.36, 1.24, 32.59], [4.25, 2.46, 34.42], [0.01, 0.0, 6.96], [4.26, 4.92, 8.73], [2.13, 6.15, 10.47], [4.26, 7.38, 12.19], [4.26, 4.92, 13.97], [2.13, 6.15, 17.15], [2.13, 3.69, 18.93], [4.26, 4.92, 20.66], [2.13, 6.15, 22.39], [2.13, 3.69, 24.17], [4.26, 4.92, 27.34], [2.13, 6.15, 29.12], [2.12, 3.69, 30.86], [4.25, 4.88, 32.59], [2.12, 6.15, 34.33], [0.06, 7.37, 60.25], [4.32, 4.92, 59.4], [0.08, 5.0, 59.19], [2.26, 1.18, 59.2], [6.37, 1.19, 59.2], [4.31, 2.65, 58.17], [0.06, 2.46, 58.43], [-2.22, 6.04, 58.17], [2.37, 6.06, 58.17], [4.31, 2.46, 55.56], [0.05, 2.45, 55.73], [-2.08, 6.14, 55.56], [2.19, 6.14, 55.56], [0.05, 7.37, 54.68], [-4.21, 7.37, 54.68], [-2.08, 3.68, 54.68], [2.18, 3.68, 54.68], [0.05, 7.37, 52.04], [-4.21, 7.37, 52.04], [-2.08, 3.68, 52.04], [2.18, 3.68, 52.04], [0.05, 4.91, 51.11], [4.31, 4.91, 51.11], [6.44, 1.23, 51.11], [2.18, 1.23, 51.11], [0.05, 4.91, 48.47], [4.31, 4.91, 48.47], [6.44, 1.23, 48.47], [2.18, 1.23, 48.47], [0.05, 2.46, 47.53], [4.31, 2.46, 47.53], [2.18, 6.14, 47.53], [-2.08, 6.14, 47.53], [0.05, 2.46, 44.89], [4.31, 2.46, 44.89], [2.18, 6.14, 44.89], [-2.08, 6.14, 44.89], [-4.21, 7.37, 43.96], [0.05, 7.37, 43.96], [2.18, 3.68, 43.96], [-2.08, 3.68, 43.96], [-4.22, 7.38, 41.28], [4.3, 0.0, 41.33], [2.18, 3.69, 41.33], [-2.09, 3.69, 41.33], [4.3, 4.89, 40.36], [0.05, 4.92, 40.44], [2.19, 1.24, 40.36], [6.41, 1.24, 40.36], [4.3, 4.63, 37.71], [0.05, 4.92, 37.77], [2.42, 1.38, 37.71], [6.15, 1.39, 37.72], [0.03, 2.27, 37.55], [-2.24, 6.24, 37.55], [2.34, 6.25, 37.55]], "largest_force_eV_per_A": 0.049}, "notes_on_the_results": {"warnings": ["Spin–orbit coupling may close or invert Bi₂Te₂S's gap, so its edges may be out by a few tenths of an eV.", "CdSe's bare levels, and so the dipole, are those of its partly filled plane, and may be far from a real surface's. So may the line-up, where the crystals hardly bond.", "The comparison with measurements had no search of the whole zone, and took every spin–orbit shift from r²SCAN, so it doesn't test how the edges of Bi₂Te₂S are found here."], "why_null": "Values of valence_offset_eV, conduction_offset_eV, interface_dipole_eV, alignment and other_endings that aren't known to be sound are left out."}, "run_times": ["structure search with the learned potential PET-MAD and D3 (116 atoms): 180 s on 16 vCPUs (Intel Xeon).", "r²SCAN+rVV10 potentials and edges of a bulk crystal in our DFT code, 2 runs (2 to 5 atoms): 6 to 14 s each on 16 vCPUs (AMD EPYC, Intel Xeon).", "HSE06 band edges of a bulk crystal in our DFT code, 2 runs (2 to 5 atoms): 11 to 16 s each on 16 vCPUs (AMD EPYC, Intel Xeon).", "r²SCAN+rVV10 relaxation of a slab in our DFT code, 5 runs (56 to 116 atoms): 25 to 251 s each on 16 vCPUs (AMD EPYC).", "r²SCAN+rVV10 single point of a slab in our DFT code, 5 runs (56 to 116 atoms): 103 to 720 s each on 16 vCPUs (AMD EPYC, Intel Xeon).", "HSE06 band edges of Bi₂Te₂S, at listed points and over the zone, in our DFT code (5 atoms): 21 s on 16 vCPUs (Intel Xeon).", "HSE06 band edges of Bi₂Te₂S over the zone, without and with spin–orbit coupling, each started from r²SCAN, in our DFT code (5 atoms): 418 s on 16 vCPUs (Intel Xeon).", "HSE06 band edges of CdSe, at listed points and over the zone, in our DFT code (2 atoms): 10 s on 16 vCPUs (AMD EPYC)."]}